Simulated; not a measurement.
{"formula": "Ti2O(PO4)2", "space_group": "C2/m", "property": "phonon spectrum", "method": {"name": "harmonic phonons by finite displacements in r²SCAN", "program": "The DFT code for the forces and phonopy 4.13 for the interpolation, with our own scripts for the force constants and sums", "known_error": "In our tests of r²SCAN on insulators without moments, the highest optical frequency at Γ, without any longitudinal shift, was typically 1.3% from the measured one (91 crystals) and the entropy at 298 K 1.2% (62), with nine in ten within about 6 and 4%, but one soft polar mode was 30% too low."}, "notes": ["The force constants are from frozen waves at 6 distinct wavevectors, on a superlattice that is at least 12 Å across.", "The LO–TO splitting is from Born charges and ε∞ found by perturbation theory with r²SCAN.", "The optical frequencies at Γ are without the shift of the longitudinal modes.", "The sums over the modes are given whether or not the crystal survives to each temperature, and leave out anharmonicity and thermal expansion.", "An instability between the calculated wavevectors could be missed, as could a weak one to a uniform strain.", "The Debye temperature is that of a Debye spectrum with the same mean frequency, and can lie far from the usual one, which rests on the sound waves.", "The dispersion's lines are in the reciprocal axes of the conventional cell, and run from Γ up to the wave that doubles the primitive cell. A point with * is interpolated, which is least sure for the lowest branches, and can make a real mode imaginary. At ζ = 0 the longitudinal modes have their shift for that direction.", "Wavevectors q are in the reciprocal axes of the conventional cell.", "The remaining notes are on the crystal's structure and ground state.", "In a wide-gap oxide of Ti, V, Nb, Ta, Mo or W, the gap in r²SCAN is typically 0 to 15% below the measured edge of absorption, by our tests."], "structure": {"cell": {"a": 13.133, "b": 6.316, "c": 9.647, "beta": 131.81}, "sites": [["Ti", "4i", 0.0533, 0, 0.4053], ["Ti", "4i", 0.3163, 0, 0.8604], ["P", "4i", 0.1685, 0, 0.0391], ["P", "4i", 0.4074, 0, 0.6577], ["O", "4i", 0.0249, 0, 0.8448], ["O", "4i", 0.1143, 0, 0.659], ["O", "4i", 0.2616, 0, 0.5887], ["O", "4i", 0.2765, 0, 0.0219], ["O", "4i", 0.4851, 0, 0.8687], ["O", "8j", 0.0665, 0.3049, 0.4051], ["O", "8j", 0.1841, 0.1972, 0.1444]], "relaxed_in": "r²SCAN", "starting_structure": "a guess, made by putting other elements into another crystal's structure, and relaxing or resizing it with learned potentials"}, "values": {"has_imaginary_modes": false, "highest_frequency_cm-1": 1254, "optical_frequencies_at_gamma_cm-1": [68, 81, 102, 134, 146, 148, 162, 166, 169, 196, 199, 200, 209, 217, 229, 241, 241, 243, 258, 268, 272, 280, 288, 290, 293, 303, 318, 329, 343, 344, 347, 351, 355, 371, 387, 398, 405, 412, 412, 414, 453, 460, 479, 502, 531, 536, 561, 566, 573, 579, 585, 589, 607, 620, 638, 641, 659, 663, 701, 936, 975, 979, 980, 993, 1000, 1017, 1034, 1038, 1043, 1066, 1075, 1076, 1092, 1145, 1149], "highest_longitudinal_frequency_at_gamma_cm-1": 1254, "frequencies_at_zone_boundary_cm-1": {"q = (1, 0, 1/2)": [70, 82, 98, 99, 100, 118, 130, 135, 140, 150, 158, 168, 169, 178, 203, 214, 224, 236, 240, 241, 251, 251, 277, 279, 282, 289, 297, 297, 320, 326, 329, 338, 340, 350, 351, 351, 371, 390, 393, 408, 420, 424, 426, 449, 485, 486, 500, 520, 535, 556, 567, 572, 572, 595, 615, 616, 629, 639, 648, 670, 698, 711, 942, 977, 979, 981, 991, 1012, 1029, 1036, 1042, 1051, 1063, 1074, 1078, 1094, 1174, 1198], "q = (0, 0, 1/2)": [70, 84, 88, 99, 100, 105, 114, 129, 142, 146, 172, 177, 187, 192, 193, 198, 215, 232, 239, 251, 256, 268, 274, 278, 280, 285, 290, 303, 309, 319, 329, 335, 336, 347, 354, 365, 369, 389, 393, 401, 416, 425, 444, 465, 473, 499, 529, 535, 543, 559, 560, 579, 584, 587, 595, 608, 624, 626, 641, 657, 702, 710, 942, 979, 980, 993, 1003, 1014, 1024, 1025, 1042, 1048, 1062, 1075, 1076, 1101, 1176, 1178], "q = (1, 0, 0)": [86, 94, 110, 114, 120, 123, 128, 140, 145, 146, 151, 165, 174, 191, 200, 206, 210, 227, 230, 233, 243, 248, 255, 281, 287, 291, 293, 296, 323, 324, 325, 331, 334, 341, 355, 358, 364, 389, 405, 409, 411, 428, 438, 466, 486, 488, 508, 513, 557, 561, 563, 568, 570, 600, 606, 608, 623, 643, 655, 666, 676, 710, 944, 976, 977, 981, 990, 1009, 1020, 1047, 1047, 1052, 1074, 1076, 1078, 1103, 1114, 1234], "q = (1/2, 1/2, 1/2)": [93, 95, 120, 132, 150, 155, 161, 166, 170, 175, 178, 190, 192, 207, 209, 215, 222, 224, 241, 244, 250, 262, 285, 287, 288, 296, 306, 308, 325, 327, 336, 344, 347, 363, 366, 380, 383, 385, 388, 402, 408, 430, 446, 465, 480, 482, 509, 518, 530, 531, 543, 549, 557, 576, 612, 613, 638, 644, 661, 668, 691, 694, 939, 974, 984, 987, 994, 995, 1032, 1045, 1045, 1059, 1065, 1078, 1100, 1150, 1166, 1245], "q = (1/2, 1/2, 0)": [109, 113, 119, 132, 146, 153, 159, 163, 173, 173, 175, 180, 193, 194, 207, 211, 233, 236, 237, 246, 264, 267, 288, 288, 290, 292, 304, 310, 318, 328, 339, 354, 358, 360, 364, 379, 380, 385, 391, 394, 414, 430, 448, 459, 482, 485, 508, 521, 523, 532, 534, 548, 562, 581, 600, 632, 636, 651, 658, 666, 690, 694, 938, 976, 985, 988, 994, 995, 1028, 1040, 1055, 1056, 1063, 1079, 1096, 1149, 1185, 1226]}, "dispersion_cm-1": {"(ζ, 0, 0)": {"ζ = 0": [0, 0, 0, 68, 81, 102, 134, 146, 149, 162, 166, 169, 196, 199, 206, 217, 229, 241, 241, 243, 258, 266, 272, 279, 280, 290, 293, 303, 316, 318, 329, 344, 347, 351, 355, 355, 371, 387, 398, 405, 412, 412, 433, 453, 479, 479, 502, 531, 546, 561, 566, 573, 579, 585, 598, 607, 630, 638, 655, 659, 701, 722, 959, 975, 979, 980, 993, 1017, 1034, 1037, 1043, 1066, 1075, 1076, 1088, 1104, 1145, 1154], "ζ = 1/2*": [48, 68, 78, 103, 108, 113, 132, 138, 149, 153, 159, 165, 170, 186, 194, 214, 219, 231, 243, 253, 254, 272, 273, 276, 281, 294, 298, 306, 312, 318, 329, 331, 339, 349, 350, 364, 367, 391, 396, 400, 414, 424, 441, 453, 482, 489, 504, 523, 551, 557, 564, 574, 576, 597, 600, 614, 618, 644, 645, 663, 692, 723, 950, 976, 979, 983, 992, 1012, 1029, 1040, 1043, 1059, 1073, 1077, 1080, 1102, 1123, 1202], "ζ = 1": [86, 94, 110, 114, 120, 123, 128, 140, 145, 146, 151, 165, 174, 191, 200, 206, 210, 227, 230, 233, 243, 248, 255, 281, 287, 291, 293, 296, 323, 324, 325, 331, 334, 341, 355, 358, 364, 389, 405, 409, 411, 428, 438, 466, 486, 488, 508, 513, 557, 561, 563, 568, 570, 600, 606, 608, 623, 643, 655, 666, 676, 710, 944, 976, 977, 981, 990, 1009, 1020, 1047, 1047, 1052, 1074, 1076, 1078, 1103, 1114, 1234]}, "(0, ζ, 0)": {"ζ = 0": [0, 0, 0, 68, 81, 102, 134, 146, 148, 162, 167, 169, 196, 199, 200, 209, 217, 229, 241, 241, 243, 259, 268, 272, 280, 288, 290, 294, 303, 318, 329, 343, 344, 351, 355, 361, 387, 398, 405, 412, 412, 414, 453, 460, 479, 502, 513, 531, 536, 566, 572, 573, 585, 589, 607, 607, 620, 638, 641, 659, 663, 701, 936, 975, 980, 993, 1000, 1017, 1023, 1034, 1038, 1043, 1066, 1075, 1092, 1145, 1149, 1254], "ζ = 1/2*": [88, 115, 116, 132, 143, 152, 162, 165, 174, 177, 178, 185, 197, 206, 208, 217, 223, 229, 230, 237, 256, 260, 283, 283, 289, 292, 303, 309, 323, 336, 340, 349, 356, 357, 375, 375, 378, 387, 388, 394, 416, 436, 442, 466, 475, 483, 508, 519, 529, 530, 536, 551, 563, 576, 598, 631, 635, 652, 653, 671, 685, 696, 940, 973, 984, 987, 995, 996, 1026, 1045, 1047, 1063, 1065, 1081, 1101, 1150, 1167, 1245], "ζ = 1": [86, 94, 110, 114, 120, 123, 128, 140, 145, 146, 151, 165, 174, 191, 200, 206, 210, 227, 230, 233, 243, 248, 255, 281, 287, 291, 293, 296, 323, 324, 325, 331, 334, 341, 355, 358, 364, 389, 405, 409, 411, 428, 438, 466, 486, 488, 508, 513, 557, 561, 563, 568, 570, 600, 606, 608, 623, 643, 655, 666, 676, 710, 944, 976, 977, 981, 990, 1009, 1020, 1047, 1047, 1052, 1074, 1076, 1078, 1103, 1114, 1234]}, "(0, 0, ζ)": {"ζ = 0": [0, 0, 0, 68, 81, 102, 134, 146, 149, 162, 166, 169, 196, 199, 207, 217, 229, 236, 241, 241, 245, 258, 272, 275, 280, 290, 292, 293, 303, 318, 329, 344, 344, 347, 355, 363, 371, 387, 398, 405, 412, 412, 453, 459, 479, 502, 510, 532, 561, 566, 566, 573, 579, 585, 589, 607, 621, 638, 641, 659, 696, 701, 961, 975, 979, 980, 993, 1015, 1017, 1036, 1043, 1048, 1066, 1075, 1076, 1125, 1145, 1188], "ζ = 1/4*": [41, 48, 76, 78, 87, 106, 129, 135, 147, 149, 163, 180, 192, 195, 204, 212, 219, 225, 241, 244, 259, 263, 273, 279, 285, 286, 289, 294, 306, 319, 331, 340, 343, 346, 352, 364, 370, 389, 396, 400, 414, 421, 448, 462, 475, 497, 523, 534, 553, 559, 563, 576, 582, 587, 592, 609, 619, 638, 640, 656, 699, 706, 948, 978, 980, 990, 993, 1016, 1017, 1034, 1043, 1047, 1064, 1075, 1077, 1110, 1162, 1185], "ζ = 1/2": [70, 84, 88, 99, 100, 105, 114, 129, 142, 146, 172, 177, 187, 192, 193, 198, 215, 232, 239, 251, 256, 268, 274, 278, 280, 285, 290, 303, 309, 319, 329, 335, 336, 347, 354, 365, 369, 389, 393, 401, 416, 425, 444, 465, 473, 499, 529, 535, 543, 559, 560, 579, 584, 587, 595, 608, 624, 626, 641, 657, 702, 710, 942, 979, 980, 993, 1003, 1014, 1024, 1025, 1042, 1048, 1062, 1075, 1076, 1101, 1176, 1178]}}, "density_of_states": {"bin_width_cm-1": 100, "percent_of_modes": [2, 15, 17, 16, 9, 10, 9, 1, 0, 7, 10, 3, 1]}, "mean_frequency_cm-1": 500, "mean_frequency_by_element_cm-1": {"Ti": 316, "P": 638, "O": 510}, "debye_temperature_of_the_mean_frequency_K": 959, "widest_gap_cm-1": 208, "branch_groups": [{"branches": 62, "range_cm-1": [0, 727], "kinetic_energy_percent": {"O": 69, "Ti": 19, "P": 12}}, {"branches": 1, "range_cm-1": [935, 963], "kinetic_energy_percent": {"O": 65, "P": 35}}, {"branches": 15, "range_cm-1": [973, 1254], "kinetic_energy_percent": {"O": 72, "P": 27}}], "zero_point_energy_meV_per_atom": 93.0, "vibrational_free_energy_meV_per_atom": {"50 K": 93, "100 K": 92, "200 K": 86, "298 K": 74, "600 K": 6, "1000 K": -135}, "vibrational_entropy_J_per_K_mol_atoms": {"50 K": 0.6, "100 K": 2.9, "200 K": 8.9, "298 K": 14.6, "600 K": 27.9, "1000 K": 39.5}, "isochoric_heat_capacity_J_per_K_mol_atoms": {"50 K": 1.6, "100 K": 5.6, "200 K": 12.1, "298 K": 16.1, "600 K": 21.5, "1000 K": 23.5}, "isochoric_specific_heat_at_298_K_J_per_g_K": 0.693, "mean_on_site_force_constant_N_per_m": {"Ti": 363, "P": 970, "O": 342}, "rms_displacement_along_one_axis_at_298_K_Å": {"Ti": 0.065, "P": 0.062, "O": 0.088}, "rms_displacement_along_one_axis_at_0_K_Å": {"Ti": 0.039, "P": 0.038, "O": 0.057}, "rms_displacement_by_axis_at_298_K_Å": {"Ti": {"a": 0.065, "b": 0.062, "c": 0.068}, "P": {"a": 0.063, "b": 0.058, "c": 0.062}, "O": {"a": 0.086, "b": 0.09, "c": 0.084}}}, "ground_state": {"method": "r²SCAN", "program": "dft", "energy_above_hull_meV_per_atom": 0, "magnetic_order": "none"}, "notes_on_the_results": {"notes": ["The zone's boundary is listed only where a wave doubles the cell. The softest mode there has 66% of its kinetic energy on O, 24% on Ti and 11% on P, and moves the atoms mostly along b. O moves furthest."]}, "run_times": {"this_property": ["r²SCAN single point, 199 runs: from 6 s (26 atoms, 64 k-points) to 57 s (52 atoms, 32 k-points) on 16 vCPUs, summing to 75 min.", "r²SCAN DFPT permittivity and Born charges with their ground state (26 atoms, 36 k-points, further k-points of its own for the field's response): 13 s on 16 vCPUs (AMD EPYC).", "phonopy, phonon spectrum and thermal properties from given force constants (26 atoms): 37 s on 4 vCPUs (Intel Xeon).", "phonopy, phonon density of states from given force constants (26 atoms): 14 s on 4 vCPUs (Intel Xeon).", "phonopy, phonon dispersion from given force constants (26 atoms): 2 s on 4 vCPUs (Intel Xeon).", "Together these used 20 vCPU-hours."]}}